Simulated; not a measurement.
{"series": "Adsorption of HNMe2 on bare TiO₂ and SrTiO₃", "what_changes": "the form and face", "about": "These values are gathered from the members' own records, and the series may have further members that aren't given here. A pair of members is compared in the methods that have both. The methods disagree on it if two put it in opposite orders, each by more than any stated margin, and it's otherwise too close to tell if one is within that margin. Signs are counted likewise. A percentage is null where the mean size is within the margin. Agreement between methods doesn't show that they're right.", "quantities": [{"quantity": "adsorption energy, in eV", "methods_and_checks": ["Plane-wave PAW DFT, with one adsorbate in a periodic slab's cell. A learned potential proposed the poses, r²SCAN+rVV10 relaxed the best, and the other functionals took its lowest structure, which they relaxed again on metals and left as it was elsewhere, so another form may be lower in them. Each value is for the lowest structure found in which the adsorbate stays whole, counted from the clean slab and the free adsorbate, and is negative for binding. A member that reacted in every start, or in effect in its lowest structure, is missing. Reactions weren't searched for and no barrier was calculated, so a member with no remark on a lower product may be only metastable too. Members can also differ in their cell, as each one's coverage shows, and unlike surfaces in their slab's thickness and in how fully they're ended."], "members": [{"member": "bare rutile TiO₂(110)", "note": "0.9 per nm²; N bonded to the surface's Ti at 2.25 Å, hydrogen-bonded", "r²SCAN+rVV10": -1.77, "rev-vdW-DF2": -1.59, "RPBE-D3": -1.62, "HSE06-D3": -1.8, "ωB97M-V": -1.82}, {"member": "bare anatase TiO₂(101)", "note": "0.9 per nm²; N bonded to the surface's Ti at 2.29 Å", "r²SCAN+rVV10": -1.51, "rev-vdW-DF2": -1.35, "RPBE-D3": -1.36, "HSE06-D3": -1.51, "ωB97M-V": -1.54}, {"member": "bare anatase TiO₂(001)", "note": "0.8 per nm²; N bonded to the surface's Ti at 2.12 Å, hydrogen-bonded, with 1 Ti–O bond of the slab opened; counted from a metastable form of the clean slab", "r²SCAN+rVV10": -2.07, "rev-vdW-DF2": -1.88, "RPBE-D3": -1.93, "HSE06-D3": -2.23, "ωB97M-V": -2.08}, {"member": "bare tetragonal SrTiO₃(001), TiO₂-ended", "note": "0.8 per nm²; N bonded to the surface's Ti at 2.21 Å", "r²SCAN+rVV10": -1.55, "rev-vdW-DF2": -1.4, "RPBE-D3": -1.39, "HSE06-D3": -1.62, "ωB97M-V": -1.63}, {"member": "bare tetragonal SrTiO₃(001), SrO-ended", "note": "0.8 per nm²; N bonded to the surface's Sr at 2.72 Å, hydrogen-bonded", "r²SCAN+rVV10": -0.86, "rev-vdW-DF2": -0.79, "RPBE-D3": -0.85, "HSE06-D3": -1.0, "ωB97M-V": -0.85}], "agreement": {"margin": 0.05, "all methods": {"on_each_member's_sign": {"agree": 5, "disagree": 0}, "on_each_pair's_order": {"agree": 9, "disagree": 0, "too_close_to_tell": 1}}, "rev-vdW-DF2 against r²SCAN+rVV10": {"on_each_member's_sign": {"agree": 5, "disagree": 0}, "on_each_pair's_order": {"agree": 9, "disagree": 0, "too_close_to_tell": 1}, "mean_difference": 0.15, "mean_absolute_difference_as_percent_of_the_mean_size": 9.7, "mean_absolute_difference_in_changes_between_members_as_percent_of_their_mean_size": 10.1}, "RPBE-D3 against r²SCAN+rVV10": {"on_each_member's_sign": {"agree": 5, "disagree": 0}, "on_each_pair's_order": {"agree": 9, "disagree": 0, "too_close_to_tell": 1}, "mean_difference": 0.122, "mean_absolute_difference_as_percent_of_the_mean_size": 7.9, "mean_absolute_difference_in_changes_between_members_as_percent_of_their_mean_size": 11.6}, "HSE06-D3 against r²SCAN+rVV10": {"on_each_member's_sign": {"agree": 5, "disagree": 0}, "on_each_pair's_order": {"agree": 9, "disagree": 0, "too_close_to_tell": 1}, "mean_difference": -0.08, "mean_absolute_difference_as_percent_of_the_mean_size": 5.2, "mean_absolute_difference_in_changes_between_members_as_percent_of_their_mean_size": 16.0}, "ωB97M-V against r²SCAN+rVV10": {"on_each_member's_sign": {"agree": 5, "disagree": 0}, "on_each_pair's_order": {"agree": 9, "disagree": 0, "too_close_to_tell": 1}, "mean_difference": -0.032, "mean_absolute_difference_as_percent_of_the_mean_size": 2.3, "mean_absolute_difference_in_changes_between_members_as_percent_of_their_mean_size": 8.2}}}]}